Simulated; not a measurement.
{"formula": "Ra2UO2(PO4)2", "space_group": "C2/m", "property": "effective masses", "method": {"name": "r²SCAN without spin–orbit coupling or phonons, as the bare bands' conductivity masses, averaged over each edge's carriers at 300 K", "program": "The DFT code and BoltzTraP2 26.3.1"}, "notes": ["A carrier's mass is the harmonic mean over directions.", "The distance to the next band is the least at one k-point, among the states within 0.1 eV of the edge.", "A density-of-states mass gives the effective density of states at 300 K, and can lie under the conductivity mass where a band isn't parabolic.", "Values are capped at 50 mₑ. A heavier mass is only rough, and the interpolation's noise can make it far too light.", "In reality an actinide's 5f bands are much changed by spin–orbit coupling and by correlation, which are left out, so the figures for any edge that is made of them are only a rough guide.", "Coordinates of k are in the reciprocal axes of the conventional cell.", "The remaining notes are on the crystal's structure and ground state.", "Nearly all the compounds of Ra from which the hull is built are copies of like elements' compounds, so a missing competing phase is likelier than usual.", "Where empty 5f levels set the gap, that in r²SCAN can be far narrower than a hybrid functional's, and we haven't tested it against measurement.", "With spin–orbit coupling a gap in r²SCAN is usually too narrow, so it needn't be nearer the real one than the gap without."], "caution": "Some of these results are doubtful; see the notes after them.", "values": {"electron_mass_mₑ": "over 50", "electron_masses_by_direction_mₑ": {"at 25° from [10−1]": "over 50", "at 7° from [101]": "over 50", "along b": "over 50"}, "electron_density_of_states_mass_mₑ": 42, "effective_density_of_conduction_states_at_300_K_per_cm3": 6.8e+21, "conduction_bottom_at": "zone-boundary point k = (1, 0, −0.5)", "distance_to_the_next_conduction_band_eV": 0.19, "hole_mass_mₑ": 8.2, "hole_masses_by_direction_mₑ": {"at 9° from a": 6.7, "along b": 8.6, "at 9° from the normal to the ab plane": 9.9}, "hole_density_of_states_mass_mₑ": 11, "effective_density_of_valence_states_at_300_K_per_cm3": 9.3e+20, "valence_top_at": "Γ", "distance_to_the_next_valence_band_eV": 0.03}, "structure": {"cell": {"a": 12.889, "b": 5.486, "c": 7.206, "beta": 102.48}, "sites": [["Ra", "4i", 0.3373, 0, 0.2939], ["U", "2a", 0, 0, 0], ["P", "4i", 0.3557, 0, 0.7782], ["O", "4i", 0.0332, 0, 0.7707], ["O", "4i", 0.2486, 0, 0.6391], ["O", "4i", 0.4481, 0, 0.6795], ["O", "8j", 0.1373, 0.2744, 0.0856]], "relaxed_in": "r²SCAN", "starting_structure": "a guess, made by putting other elements into another crystal's structure, with its cell estimated from like compounds, by learned potentials and a fit to DFT's volumes"}, "ground_state": {"method": "r²SCAN", "program": "dft", "energy_above_hull_meV_per_atom": 0, "magnetic_order": "none"}, "notes_on_the_results": {"notes": ["The conduction band comes within 0.02 eV of its bottom at Γ too.", "Electrons, whose edge lies at the zone-boundary point k = (1, 0, −0.5): 3100 mₑ at 25° from [10−1], 5000 at 7° from [101] and 19000 along b, with a harmonic mean of 5200. Their band comes within 0.02 eV of that edge at Γ, where the gap counts as direct. Their density-of-states mass, with all bands and valleys, is 41.8 mₑ. At the edge's own wavevector, the next band lies 0.24 eV higher. Among the states within 0.1 eV of the edge, that vertical distance falls to about 0.19 eV."], "on_the_method": {"known_error": "We have no test on bands as narrow as its electrons' and holes', whose masses depend strongly on the functional, and whose real carriers often hop as small polarons."}}, "run_times": {"this_property": ["r²SCAN single point with band energies, 5 runs (15 atoms, 48 k-points): from 14 s (bands at 92 k-points) to 39 s (bands at 320 k-points) on 16 vCPUs, summing to 2.2 min.", "r²SCAN single point with band energies (15 atoms, 48 k-points, bands at 1 k-point): 18 s on 4 vCPUs (Intel Xeon).", "BoltzTraP2, band interpolation and Boltzmann transport (15 atoms, 9 bands, 431 irreducible k-points): 8 s on 4 vCPUs (AMD EPYC).", "Together these used 37 vCPU-minutes."]}}